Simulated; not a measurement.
{"series": "Thermal ALD from Rh(C2H4)2Cp and O2 and then H2", "what_changes": "the film or its face", "about": "These values are gathered from the members' own records, and the series may have further members that aren't given here. A pair of members is compared in the methods that have both. The methods disagree on it if two put it in opposite orders, each by more than any stated margin, and it's otherwise too close to tell if one is within that margin. Signs are counted likewise. A percentage is null where the mean size is within the margin. Agreement between methods doesn't show that they're right.", "quantities": [{"quantity": "the lowest temperature at which the film grows, limited or not, in K", "methods_and_checks": ["Our own mean-field simulations of thermal ALD on one face of the film, every 25 °C from 50 to 650 °C, with rate constants from plane-wave DFT: rev-vdW-DF2's structures and vibrations, and each functional's single points. Doses are 10 Pa of the precursor for 2 s and 100 Pa of each co-reactant for 10 s. optB88-vdW is close kin to rev-vdW-DF2, and RPBE has no dispersion, which can give a molecule a false barrier to landing. The model has only the film's own surface and buries free carbon only where a quantity says so, so it can miss the decomposition that ends a real window. It assumes that by-products never return, so that an uphill cycle can run, that a dose of Si or B limits itself, and that just one layer of a compound film can react in a cycle, and mixes freely. It also assumes that H and a co-reactant's own species don't crowd the precursor's, though in DFT's layers they do. Many windows rest on that, so a note gives rev-vdW-DF2's value with shared crowding where it differs. Each cycle has its own list of steps, whose choice can change a carbon-bearing precursor's growth hundreds of times, and decide whether there is any. A full layer can jam, since a step's products need their whole size in it, which can give a false lack of growth. Growth can be very sensitive to those sizes: making one residue 7% smaller cut one cycle's a hundredfold, and giving fragments that differ only in H their own sizes, in place of one, moved some onsets by over 200 K, in several functionals alike. Growth counts as the film's where it's near its composition, the precursor doesn't go on depositing with its residues, and no one foreign solid stays favoured, with over one atom a nm² of its foreign elements on the face, through all the doses (in unlimited growth, the precursor's) of the last cycle, or of most of the last ones where they swing. One usually is after some dose, so a real film may be impure. Growth doesn't count as self-limited where a longer dose of the precursor, or of a co-reactant with Al or Zn, was found to raise the deposit steeply, to several layers. All four functionals put every checked deposition from a halide, a carbonyl or RuO4 too far uphill, by about half of its enthalpy's mean size, so a lack of growth, or etching, may be false even where they agree. This model missed our pass mark against published processes (70% of each outcome right, and temperatures within 50 K, better than guessing their median and 75% in order). So did an earlier version, whose cases guided its changes. It ran at its own doses, on flat faces, and is fitted to no case, but wasn't built blind to any. Growth counted, self-limited or not, at any temperature that the paper tried, unless one foreign solid stayed favoured. The figures are rev-vdW-DF2's. Its new cases are too few for a pass. Of 6 processes that grew the metal, it grew it in 3, but all of those are just old cases with one more dose. In 6 that grew an oxide or a nitride, it grew no metal, but nothing else either. For 7 precursors, its temperatures of decomposition were a mean 219 K from the published ones (42% of the absolute temperature; +162 K with its sign), or 120 K (23%; +40 K) if their carbon can become graphite, against 85 K for guessing their median. Many of the published ones are only upper bounds, and one is disputed. On the old cases, which are no test of the changes, it grew the metal in 19 of the 24 that did (RPBE in 4, and rev-vdW-DF2 in 2 if every adsorbate crowds every other), and wrongly in 3 of the 11 that didn't. It was off by 78 K (16%; +58 K) in 18 lowest reported temperatures of growth, against 47 K for guessing, and by 267 K (50%; +255 K) in 8 of decomposition, or 126 K (24%; +37 K) with graphite, against 86 K. Temperatures outside 50 to 650 °C count as those ends, and without graphite 9 of the 15 precursors didn't decompose below 650 °C. Most of the processes that grew the metal burn the ligands of Ru, Rh or Ir, and none confirms the model's growth from a chloride, or of a silicide or an aluminide. The model also missed our pass mark on published processes for Co, Cu, Ni, Pt, W and four nitrides, with no silicide or aluminide among them. They were listed beforehand, but the model was then changed after runs on closely related cycles, and a few weren't calculated. In rev-vdW-DF2 it grew the metal in 13 of 15 that did (7 if every adsorbate crowds every other, and 4 in RPBE), though two of those were only a Cu precursor's own decomposition. The count stayed at 13 until more of nitrogen's steps were added, which made it 14, but that came after these results had been seen, so the gain is no test. It grew the metal in just 2 of 12 more that had been set aside as poorer tests. It grew a conducting nitride in 2 of 10 that did, and only from 450 °C. Of 28 that gave an oxide, another nitride or nothing, it wrongly grew the conductor in 11 (4 with that crowding), and nothing in 14. With O₂ or O₃ as the only co-reactant, all 12 processes of Co, Cu, Ni and W really gave oxides, but it gave the metal in 7. It was off by a mean 122 K (23% of the absolute temperature; +89 K with its sign) in 11 lowest reported temperatures of growth, most of all on the nitrides, against 79 K for guessing their median. In 11 temperatures of decomposition, many only bounds and none on Cu or Ni, it was off by 264 K (51%; +264 K), or 135 K (26%; +84 K) with graphite, against 66 K. Those figures count as 650 °C the 2 that didn't grow below that, and the 7 that didn't decompose (1 with graphite)."], "members": [{"member": "Rh(100)", "note": "Perhaps lower in r²SCAN+rVV10. With shared crowding, 473 K. At 275 °C rev-vdW-DF2 favours solid C after Rh(C2H4)2Cp, by 0.68 eV an atom; and RhO2 after O2, by 0.46 eV an atom. The model keeps such atoms on top, for another dose to remove, so a real film may be less pure, or that solid. As the precursor lands, a ligand already lets go of much of its hold on the metal, so its binding includes that, and its first barriers aren't those of the whole molecule. Whether a search finds such a form is partly chance, and can make similar precursors' binding differ by over 2 eV. The precursor's carbon has no sink in the model's main runs, so any that stays shuts the face, and limits the growth by assumption. A lack of deposition by the precursor alone, or a window's upper end, is therefore no sign that it's stable. In the other limit, if its carbon can also become graphite with no barrier, which may be too easy, the precursor alone first goes on depositing at 225 °C in rev-vdW-DF2. Only bare C atoms and chains become graphite, so any other fragments can jam the face, and delay that by over 100 K. RhO2 leaves as fast as its vapour pressure in the model allows at 350 to 425 °C in RPBE. That rate is an upper bound, and the pressure can be several powers of ten off, so any etching, onset or end of growth there is unsure. Up to 400 °C the film is etched as RhO2 in only some functionals (400 °C in RPBE), so that may be their error. At 400 °C that gas's vapour pressure is about 1e-16 Pa in rev-vdW-DF2, 1e-21 Pa in r²SCAN+rVV10, 1e-17 Pa in optB88-vdW and 1e-4 Pa in RPBE. Near or below the simulated amounts of O*, DFT's layers rebuild the face or react, so their saturation is unsure, and a real face may go on reacting.", "rev-vdW-DF2": 398.0, "r²SCAN+rVV10": 323.0, "optB88-vdW": 398.0, "RPBE": 398.0}, {"member": "Rh(111)", "note": "None up to 923 K in RPBE. With shared crowding, 548 K. At 250 °C rev-vdW-DF2 favours solid C after Rh(C2H4)2Cp, by 0.81 eV an atom; and RhO2 after O2, by 0.38 eV an atom. The model keeps such atoms on top, for another dose to remove, so a real film may be less pure, or that solid. The precursor's carbon has no sink in the model's main runs, so any that stays shuts the face, and limits the growth by assumption. A lack of deposition by the precursor alone, or a window's upper end, is therefore no sign that it's stable. In the other limit, if its carbon can also become graphite with no barrier, which may be too easy, the precursor alone first goes on depositing at 350 °C in rev-vdW-DF2. Only bare C atoms and chains become graphite, so any other fragments can jam the face, and delay that by over 100 K. RhO2 leaves as fast as its vapour pressure in the model allows at 350 to 400 °C in RPBE. That rate is an upper bound, and the pressure can be several powers of ten off, so any etching, onset or end of growth there is unsure. Up to 400 °C the film is etched as RhO2 in only some functionals (375 to 400 °C in RPBE), so that may be their error. At 375 °C that gas's vapour pressure is about 1e-17 Pa in rev-vdW-DF2, 1e-23 Pa in r²SCAN+rVV10, 1e-18 Pa in optB88-vdW and 1e-5 Pa in RPBE.", "rev-vdW-DF2": 373.0, "r²SCAN+rVV10": 398.0, "optB88-vdW": 373.0}, {"member": "Rh(211)", "note": "With shared crowding, 473 K. At 275 °C rev-vdW-DF2 favours solid C after Rh(C2H4)2Cp, by 1.01 eV an atom; and RhO2 after O2, by 0.46 eV an atom. The model keeps such atoms on top, for another dose to remove, so a real film may be less pure, or that solid. In the model all sites are alike, and each fragment and top has the best place that was found, so on this face every site can act as the step's edge, and the terraces have no paths of their own. As the precursor lands, a ligand already lets go of much of its hold on the metal, so its binding includes that, and its first barriers aren't those of the whole molecule. Whether a search finds such a form is partly chance, and can make similar precursors' binding differ by over 2 eV. The precursor's carbon has no sink in the model's main runs, so any that stays shuts the face, and limits the growth by assumption. A lack of deposition by the precursor alone, or a window's upper end, is therefore no sign that it's stable. In the other limit, if its carbon can also become graphite with no barrier, which may be too easy, the precursor alone first goes on depositing at 325 °C in rev-vdW-DF2. Only bare C atoms and chains become graphite, so any other fragments can jam the face, and delay that by over 100 K. RhO2 leaves as fast as its vapour pressure in the model allows at 350 to 425 °C in RPBE. That rate is an upper bound, and the pressure can be several powers of ten off, so any etching, onset or end of growth there is unsure. At 50 and 225 °C in RPBE the cycles don't settle, but swing, and their mean is given. Such swings need the model's uniform layer, and may not be real. Up to 400 °C the film is etched as RhO2 in only some functionals (400 °C in RPBE), so that may be their error. At 400 °C that gas's vapour pressure is about 1e-16 Pa in rev-vdW-DF2, 1e-21 Pa in r²SCAN+rVV10, 1e-17 Pa in optB88-vdW and 1e-4 Pa in RPBE. Near or below the simulated amounts of O*, DFT's layers rebuild the face or react, so their saturation is unsure, and a real face may go on reacting.", "rev-vdW-DF2": 398.0, "r²SCAN+rVV10": 423.0, "optB88-vdW": 448.0, "RPBE": 398.0}], "agreement": {"margin": 25.0, "all methods but RPBE": {"on_each_member's_sign": {"agree": 3, "disagree": 0}, "on_each_pair's_order": {"agree": 0, "disagree": 0, "too_close_to_tell": 3}}, "all methods": {"on_each_member's_sign": {"agree": 3, "disagree": 0}, "on_each_pair's_order": {"agree": 0, "disagree": 0, "too_close_to_tell": 3}}, "r²SCAN+rVV10 against rev-vdW-DF2": {"on_each_member's_sign": {"agree": 3, "disagree": 0}, "on_each_pair's_order": {"agree": 0, "disagree": 0, "too_close_to_tell": 3}, "mean_difference": -8.33, "mean_absolute_difference_as_percent_of_the_mean_size": 10.7, "mean_absolute_difference_in_changes_between_members_as_percent_of_their_mean_size": null}, "optB88-vdW against rev-vdW-DF2": {"on_each_member's_sign": {"agree": 3, "disagree": 0}, "on_each_pair's_order": {"agree": 0, "disagree": 0, "too_close_to_tell": 3}, "mean_difference": 16.7, "mean_absolute_difference_as_percent_of_the_mean_size": 4.3, "mean_absolute_difference_in_changes_between_members_as_percent_of_their_mean_size": null}, "RPBE against rev-vdW-DF2": {"on_each_member's_sign": {"agree": 2, "disagree": 0}, "on_each_pair's_order": {"agree": 0, "disagree": 0, "too_close_to_tell": 1}, "mean_difference": 0.0, "mean_absolute_difference_as_percent_of_the_mean_size": 0.0, "mean_absolute_difference_in_changes_between_members_as_percent_of_their_mean_size": null}}}, {"quantity": "the lowest temperature at which one dose of the precursor by itself leaves a C atom a nm² in broken ligands, in K", "methods_and_checks": ["Our own mean-field simulations of thermal ALD on one face of the film, every 25 °C from 50 to 650 °C, with rate constants from plane-wave DFT: rev-vdW-DF2's structures and vibrations, and each functional's single points. Doses are 10 Pa of the precursor for 2 s and 100 Pa of each co-reactant for 10 s. optB88-vdW is close kin to rev-vdW-DF2, and RPBE has no dispersion, which can give a molecule a false barrier to landing. The model has only the film's own surface and buries free carbon only where a quantity says so, so it can miss the decomposition that ends a real window. It assumes that by-products never return, so that an uphill cycle can run, that a dose of Si or B limits itself, and that just one layer of a compound film can react in a cycle, and mixes freely. It also assumes that H and a co-reactant's own species don't crowd the precursor's, though in DFT's layers they do. Many windows rest on that, so a note gives rev-vdW-DF2's value with shared crowding where it differs. Each cycle has its own list of steps, whose choice can change a carbon-bearing precursor's growth hundreds of times, and decide whether there is any. A full layer can jam, since a step's products need their whole size in it, which can give a false lack of growth. Growth can be very sensitive to those sizes: making one residue 7% smaller cut one cycle's a hundredfold, and giving fragments that differ only in H their own sizes, in place of one, moved some onsets by over 200 K, in several functionals alike. Growth counts as the film's where it's near its composition, the precursor doesn't go on depositing with its residues, and no one foreign solid stays favoured, with over one atom a nm² of its foreign elements on the face, through all the doses (in unlimited growth, the precursor's) of the last cycle, or of most of the last ones where they swing. One usually is after some dose, so a real film may be impure. Growth doesn't count as self-limited where a longer dose of the precursor, or of a co-reactant with Al or Zn, was found to raise the deposit steeply, to several layers. All four functionals put every checked deposition from a halide, a carbonyl or RuO4 too far uphill, by about half of its enthalpy's mean size, so a lack of growth, or etching, may be false even where they agree. This model missed our pass mark against published processes (70% of each outcome right, and temperatures within 50 K, better than guessing their median and 75% in order). So did an earlier version, whose cases guided its changes. It ran at its own doses, on flat faces, and is fitted to no case, but wasn't built blind to any. Growth counted, self-limited or not, at any temperature that the paper tried, unless one foreign solid stayed favoured. The figures are rev-vdW-DF2's. Its new cases are too few for a pass. Of 6 processes that grew the metal, it grew it in 3, but all of those are just old cases with one more dose. In 6 that grew an oxide or a nitride, it grew no metal, but nothing else either. For 7 precursors, its temperatures of decomposition were a mean 219 K from the published ones (42% of the absolute temperature; +162 K with its sign), or 120 K (23%; +40 K) if their carbon can become graphite, against 85 K for guessing their median. Many of the published ones are only upper bounds, and one is disputed. On the old cases, which are no test of the changes, it grew the metal in 19 of the 24 that did (RPBE in 4, and rev-vdW-DF2 in 2 if every adsorbate crowds every other), and wrongly in 3 of the 11 that didn't. It was off by 78 K (16%; +58 K) in 18 lowest reported temperatures of growth, against 47 K for guessing, and by 267 K (50%; +255 K) in 8 of decomposition, or 126 K (24%; +37 K) with graphite, against 86 K. Temperatures outside 50 to 650 °C count as those ends, and without graphite 9 of the 15 precursors didn't decompose below 650 °C. Most of the processes that grew the metal burn the ligands of Ru, Rh or Ir, and none confirms the model's growth from a chloride, or of a silicide or an aluminide. The model also missed our pass mark on published processes for Co, Cu, Ni, Pt, W and four nitrides, with no silicide or aluminide among them. They were listed beforehand, but the model was then changed after runs on closely related cycles, and a few weren't calculated. In rev-vdW-DF2 it grew the metal in 13 of 15 that did (7 if every adsorbate crowds every other, and 4 in RPBE), though two of those were only a Cu precursor's own decomposition. The count stayed at 13 until more of nitrogen's steps were added, which made it 14, but that came after these results had been seen, so the gain is no test. It grew the metal in just 2 of 12 more that had been set aside as poorer tests. It grew a conducting nitride in 2 of 10 that did, and only from 450 °C. Of 28 that gave an oxide, another nitride or nothing, it wrongly grew the conductor in 11 (4 with that crowding), and nothing in 14. With O₂ or O₃ as the only co-reactant, all 12 processes of Co, Cu, Ni and W really gave oxides, but it gave the metal in 7. It was off by a mean 122 K (23% of the absolute temperature; +89 K with its sign) in 11 lowest reported temperatures of growth, most of all on the nitrides, against 79 K for guessing their median. In 11 temperatures of decomposition, many only bounds and none on Cu or Ni, it was off by 264 K (51%; +264 K), or 135 K (26%; +84 K) with graphite, against 66 K. Those figures count as 650 °C the 2 that didn't grow below that, and the 7 that didn't decompose (1 with graphite)."], "members": [{"member": "Rh(100)", "note": "Perhaps lower in rev-vdW-DF2, r²SCAN+rVV10 and optB88-vdW. As the precursor lands, a ligand already lets go of much of its hold on the metal, so its binding includes that, and its first barriers aren't those of the whole molecule. Whether a search finds such a form is partly chance, and can make similar precursors' binding differ by over 2 eV. The precursor's carbon has no sink in the model's main runs, so any that stays shuts the face, and limits the growth by assumption. A lack of deposition by the precursor alone, or a window's upper end, is therefore no sign that it's stable. In the other limit, if its carbon can also become graphite with no barrier, which may be too easy, the precursor alone first goes on depositing at 225 °C in rev-vdW-DF2. Only bare C atoms and chains become graphite, so any other fragments can jam the face, and delay that by over 100 K.", "rev-vdW-DF2": 323.0, "r²SCAN+rVV10": 323.0, "optB88-vdW": 323.0, "RPBE": 373.0}, {"member": "Rh(111)", "note": "None up to 923 K in RPBE. Perhaps lower in rev-vdW-DF2, r²SCAN+rVV10 and optB88-vdW. The precursor's carbon has no sink in the model's main runs, so any that stays shuts the face, and limits the growth by assumption. A lack of deposition by the precursor alone, or a window's upper end, is therefore no sign that it's stable. In the other limit, if its carbon can also become graphite with no barrier, which may be too easy, the precursor alone first goes on depositing at 350 °C in rev-vdW-DF2. Only bare C atoms and chains become graphite, so any other fragments can jam the face, and delay that by over 100 K.", "rev-vdW-DF2": 323.0, "r²SCAN+rVV10": 323.0, "optB88-vdW": 323.0}, {"member": "Rh(211)", "note": "Perhaps lower in rev-vdW-DF2, r²SCAN+rVV10, optB88-vdW and RPBE. In the model all sites are alike, and each fragment and top has the best place that was found, so on this face every site can act as the step's edge, and the terraces have no paths of their own. As the precursor lands, a ligand already lets go of much of its hold on the metal, so its binding includes that, and its first barriers aren't those of the whole molecule. Whether a search finds such a form is partly chance, and can make similar precursors' binding differ by over 2 eV. The precursor's carbon has no sink in the model's main runs, so any that stays shuts the face, and limits the growth by assumption. A lack of deposition by the precursor alone, or a window's upper end, is therefore no sign that it's stable. In the other limit, if its carbon can also become graphite with no barrier, which may be too easy, the precursor alone first goes on depositing at 325 °C in rev-vdW-DF2. Only bare C atoms and chains become graphite, so any other fragments can jam the face, and delay that by over 100 K.", "rev-vdW-DF2": 323.0, "r²SCAN+rVV10": 323.0, "optB88-vdW": 323.0, "RPBE": 323.0}], "agreement": {"margin": 25.0, "all methods but RPBE": {"on_each_member's_sign": {"agree": 3, "disagree": 0}, "on_each_pair's_order": {"agree": 0, "disagree": 0, "too_close_to_tell": 3}}, "all methods": {"on_each_member's_sign": {"agree": 3, "disagree": 0}, "on_each_pair's_order": {"agree": 0, "disagree": 0, "too_close_to_tell": 3}}, "r²SCAN+rVV10 against rev-vdW-DF2": {"on_each_member's_sign": {"agree": 3, "disagree": 0}, "on_each_pair's_order": {"agree": 0, "disagree": 0, "too_close_to_tell": 3}, "mean_difference": 0.0, "mean_absolute_difference_as_percent_of_the_mean_size": 0.0, "mean_absolute_difference_in_changes_between_members_as_percent_of_their_mean_size": null}, "optB88-vdW against rev-vdW-DF2": {"on_each_member's_sign": {"agree": 3, "disagree": 0}, "on_each_pair's_order": {"agree": 0, "disagree": 0, "too_close_to_tell": 3}, "mean_difference": 0.0, "mean_absolute_difference_as_percent_of_the_mean_size": 0.0, "mean_absolute_difference_in_changes_between_members_as_percent_of_their_mean_size": null}, "RPBE against rev-vdW-DF2": {"on_each_member's_sign": {"agree": 2, "disagree": 0}, "on_each_pair's_order": {"agree": 0, "disagree": 0, "too_close_to_tell": 1}, "mean_difference": 25.0, "mean_absolute_difference_as_percent_of_the_mean_size": 7.7, "mean_absolute_difference_in_changes_between_members_as_percent_of_their_mean_size": null}}}, {"quantity": "the lowest temperature at which the precursor by itself goes on depositing if its carbon can also become graphite with no barrier, in K", "methods_and_checks": ["Our own mean-field simulations of thermal ALD on one face of the film, every 25 °C from 50 to 650 °C, with rate constants from plane-wave DFT: rev-vdW-DF2's structures and vibrations, and each functional's single points. Doses are 10 Pa of the precursor for 2 s and 100 Pa of each co-reactant for 10 s. optB88-vdW is close kin to rev-vdW-DF2, and RPBE has no dispersion, which can give a molecule a false barrier to landing. The model has only the film's own surface and buries free carbon only where a quantity says so, so it can miss the decomposition that ends a real window. It assumes that by-products never return, so that an uphill cycle can run, that a dose of Si or B limits itself, and that just one layer of a compound film can react in a cycle, and mixes freely. It also assumes that H and a co-reactant's own species don't crowd the precursor's, though in DFT's layers they do. Many windows rest on that, so a note gives rev-vdW-DF2's value with shared crowding where it differs. Each cycle has its own list of steps, whose choice can change a carbon-bearing precursor's growth hundreds of times, and decide whether there is any. A full layer can jam, since a step's products need their whole size in it, which can give a false lack of growth. Growth can be very sensitive to those sizes: making one residue 7% smaller cut one cycle's a hundredfold, and giving fragments that differ only in H their own sizes, in place of one, moved some onsets by over 200 K, in several functionals alike. Growth counts as the film's where it's near its composition, the precursor doesn't go on depositing with its residues, and no one foreign solid stays favoured, with over one atom a nm² of its foreign elements on the face, through all the doses (in unlimited growth, the precursor's) of the last cycle, or of most of the last ones where they swing. One usually is after some dose, so a real film may be impure. Growth doesn't count as self-limited where a longer dose of the precursor, or of a co-reactant with Al or Zn, was found to raise the deposit steeply, to several layers. All four functionals put every checked deposition from a halide, a carbonyl or RuO4 too far uphill, by about half of its enthalpy's mean size, so a lack of growth, or etching, may be false even where they agree. This model missed our pass mark against published processes (70% of each outcome right, and temperatures within 50 K, better than guessing their median and 75% in order). So did an earlier version, whose cases guided its changes. It ran at its own doses, on flat faces, and is fitted to no case, but wasn't built blind to any. Growth counted, self-limited or not, at any temperature that the paper tried, unless one foreign solid stayed favoured. The figures are rev-vdW-DF2's. Its new cases are too few for a pass. Of 6 processes that grew the metal, it grew it in 3, but all of those are just old cases with one more dose. In 6 that grew an oxide or a nitride, it grew no metal, but nothing else either. For 7 precursors, its temperatures of decomposition were a mean 219 K from the published ones (42% of the absolute temperature; +162 K with its sign), or 120 K (23%; +40 K) if their carbon can become graphite, against 85 K for guessing their median. Many of the published ones are only upper bounds, and one is disputed. On the old cases, which are no test of the changes, it grew the metal in 19 of the 24 that did (RPBE in 4, and rev-vdW-DF2 in 2 if every adsorbate crowds every other), and wrongly in 3 of the 11 that didn't. It was off by 78 K (16%; +58 K) in 18 lowest reported temperatures of growth, against 47 K for guessing, and by 267 K (50%; +255 K) in 8 of decomposition, or 126 K (24%; +37 K) with graphite, against 86 K. Temperatures outside 50 to 650 °C count as those ends, and without graphite 9 of the 15 precursors didn't decompose below 650 °C. Most of the processes that grew the metal burn the ligands of Ru, Rh or Ir, and none confirms the model's growth from a chloride, or of a silicide or an aluminide. The model also missed our pass mark on published processes for Co, Cu, Ni, Pt, W and four nitrides, with no silicide or aluminide among them. They were listed beforehand, but the model was then changed after runs on closely related cycles, and a few weren't calculated. In rev-vdW-DF2 it grew the metal in 13 of 15 that did (7 if every adsorbate crowds every other, and 4 in RPBE), though two of those were only a Cu precursor's own decomposition. The count stayed at 13 until more of nitrogen's steps were added, which made it 14, but that came after these results had been seen, so the gain is no test. It grew the metal in just 2 of 12 more that had been set aside as poorer tests. It grew a conducting nitride in 2 of 10 that did, and only from 450 °C. Of 28 that gave an oxide, another nitride or nothing, it wrongly grew the conductor in 11 (4 with that crowding), and nothing in 14. With O₂ or O₃ as the only co-reactant, all 12 processes of Co, Cu, Ni and W really gave oxides, but it gave the metal in 7. It was off by a mean 122 K (23% of the absolute temperature; +89 K with its sign) in 11 lowest reported temperatures of growth, most of all on the nitrides, against 79 K for guessing their median. In 11 temperatures of decomposition, many only bounds and none on Cu or Ni, it was off by 264 K (51%; +264 K), or 135 K (26%; +84 K) with graphite, against 66 K. Those figures count as 650 °C the 2 that didn't grow below that, and the 7 that didn't decompose (1 with graphite)."], "members": [{"member": "Rh(100)", "note": "With shared crowding, 473 K. As the precursor lands, a ligand already lets go of much of its hold on the metal, so its binding includes that, and its first barriers aren't those of the whole molecule. Whether a search finds such a form is partly chance, and can make similar precursors' binding differ by over 2 eV. The precursor's carbon has no sink in the model's main runs, so any that stays shuts the face, and limits the growth by assumption. A lack of deposition by the precursor alone, or a window's upper end, is therefore no sign that it's stable. In the other limit, if its carbon can also become graphite with no barrier, which may be too easy, the precursor alone first goes on depositing at 225 °C in rev-vdW-DF2. Only bare C atoms and chains become graphite, so any other fragments can jam the face, and delay that by over 100 K.", "rev-vdW-DF2": 498.0, "r²SCAN+rVV10": 523.0, "optB88-vdW": 448.0, "RPBE": 473.0}, {"member": "Rh(111)", "note": "No temperature can be given in RPBE. The precursor's carbon has no sink in the model's main runs, so any that stays shuts the face, and limits the growth by assumption. A lack of deposition by the precursor alone, or a window's upper end, is therefore no sign that it's stable. In the other limit, if its carbon can also become graphite with no barrier, which may be too easy, the precursor alone first goes on depositing at 350 °C in rev-vdW-DF2. Only bare C atoms and chains become graphite, so any other fragments can jam the face, and delay that by over 100 K.", "rev-vdW-DF2": 623.0, "r²SCAN+rVV10": 648.0, "optB88-vdW": 648.0}, {"member": "Rh(211)", "note": "With shared crowding, 473 K. In the model all sites are alike, and each fragment and top has the best place that was found, so on this face every site can act as the step's edge, and the terraces have no paths of their own. As the precursor lands, a ligand already lets go of much of its hold on the metal, so its binding includes that, and its first barriers aren't those of the whole molecule. Whether a search finds such a form is partly chance, and can make similar precursors' binding differ by over 2 eV. The precursor's carbon has no sink in the model's main runs, so any that stays shuts the face, and limits the growth by assumption. A lack of deposition by the precursor alone, or a window's upper end, is therefore no sign that it's stable. In the other limit, if its carbon can also become graphite with no barrier, which may be too easy, the precursor alone first goes on depositing at 325 °C in rev-vdW-DF2. Only bare C atoms and chains become graphite, so any other fragments can jam the face, and delay that by over 100 K.", "rev-vdW-DF2": 598.0, "r²SCAN+rVV10": 648.0, "optB88-vdW": 623.0, "RPBE": 448.0}], "agreement": {"margin": 25.0, "all methods but RPBE": {"on_each_member's_sign": {"agree": 3, "disagree": 0}, "on_each_pair's_order": {"agree": 2, "disagree": 0, "too_close_to_tell": 1}}, "all methods": {"on_each_member's_sign": {"agree": 3, "disagree": 0}, "on_each_pair's_order": {"agree": 1, "disagree": 0, "too_close_to_tell": 2}}, "r²SCAN+rVV10 against rev-vdW-DF2": {"on_each_member's_sign": {"agree": 3, "disagree": 0}, "on_each_pair's_order": {"agree": 2, "disagree": 0, "too_close_to_tell": 1}, "mean_difference": 33.3, "mean_absolute_difference_as_percent_of_the_mean_size": 5.8, "mean_absolute_difference_in_changes_between_members_as_percent_of_their_mean_size": 20.0}, "optB88-vdW against rev-vdW-DF2": {"on_each_member's_sign": {"agree": 3, "disagree": 0}, "on_each_pair's_order": {"agree": 2, "disagree": 0, "too_close_to_tell": 1}, "mean_difference": 0.0, "mean_absolute_difference_as_percent_of_the_mean_size": 5.8, "mean_absolute_difference_in_changes_between_members_as_percent_of_their_mean_size": 60.0}, "RPBE against rev-vdW-DF2": {"on_each_member's_sign": {"agree": 2, "disagree": 0}, "on_each_pair's_order": {"agree": 0, "disagree": 0, "too_close_to_tell": 1}, "mean_difference": -87.5, "mean_absolute_difference_as_percent_of_the_mean_size": 16.0, "mean_absolute_difference_in_changes_between_members_as_percent_of_their_mean_size": 125.0}}}, {"quantity": "the width of the film's window of self-limited growth up to 400 °C, in K (25 for each temperature in it)", "methods_and_checks": ["Our own mean-field simulations of thermal ALD on one face of the film, every 25 °C from 50 to 650 °C, with rate constants from plane-wave DFT: rev-vdW-DF2's structures and vibrations, and each functional's single points. Doses are 10 Pa of the precursor for 2 s and 100 Pa of each co-reactant for 10 s. optB88-vdW is close kin to rev-vdW-DF2, and RPBE has no dispersion, which can give a molecule a false barrier to landing. The model has only the film's own surface and buries free carbon only where a quantity says so, so it can miss the decomposition that ends a real window. It assumes that by-products never return, so that an uphill cycle can run, that a dose of Si or B limits itself, and that just one layer of a compound film can react in a cycle, and mixes freely. It also assumes that H and a co-reactant's own species don't crowd the precursor's, though in DFT's layers they do. Many windows rest on that, so a note gives rev-vdW-DF2's value with shared crowding where it differs. Each cycle has its own list of steps, whose choice can change a carbon-bearing precursor's growth hundreds of times, and decide whether there is any. A full layer can jam, since a step's products need their whole size in it, which can give a false lack of growth. Growth can be very sensitive to those sizes: making one residue 7% smaller cut one cycle's a hundredfold, and giving fragments that differ only in H their own sizes, in place of one, moved some onsets by over 200 K, in several functionals alike. Growth counts as the film's where it's near its composition, the precursor doesn't go on depositing with its residues, and no one foreign solid stays favoured, with over one atom a nm² of its foreign elements on the face, through all the doses (in unlimited growth, the precursor's) of the last cycle, or of most of the last ones where they swing. One usually is after some dose, so a real film may be impure. Growth doesn't count as self-limited where a longer dose of the precursor, or of a co-reactant with Al or Zn, was found to raise the deposit steeply, to several layers. All four functionals put every checked deposition from a halide, a carbonyl or RuO4 too far uphill, by about half of its enthalpy's mean size, so a lack of growth, or etching, may be false even where they agree. This model missed our pass mark against published processes (70% of each outcome right, and temperatures within 50 K, better than guessing their median and 75% in order). So did an earlier version, whose cases guided its changes. It ran at its own doses, on flat faces, and is fitted to no case, but wasn't built blind to any. Growth counted, self-limited or not, at any temperature that the paper tried, unless one foreign solid stayed favoured. The figures are rev-vdW-DF2's. Its new cases are too few for a pass. Of 6 processes that grew the metal, it grew it in 3, but all of those are just old cases with one more dose. In 6 that grew an oxide or a nitride, it grew no metal, but nothing else either. For 7 precursors, its temperatures of decomposition were a mean 219 K from the published ones (42% of the absolute temperature; +162 K with its sign), or 120 K (23%; +40 K) if their carbon can become graphite, against 85 K for guessing their median. Many of the published ones are only upper bounds, and one is disputed. On the old cases, which are no test of the changes, it grew the metal in 19 of the 24 that did (RPBE in 4, and rev-vdW-DF2 in 2 if every adsorbate crowds every other), and wrongly in 3 of the 11 that didn't. It was off by 78 K (16%; +58 K) in 18 lowest reported temperatures of growth, against 47 K for guessing, and by 267 K (50%; +255 K) in 8 of decomposition, or 126 K (24%; +37 K) with graphite, against 86 K. Temperatures outside 50 to 650 °C count as those ends, and without graphite 9 of the 15 precursors didn't decompose below 650 °C. Most of the processes that grew the metal burn the ligands of Ru, Rh or Ir, and none confirms the model's growth from a chloride, or of a silicide or an aluminide. The model also missed our pass mark on published processes for Co, Cu, Ni, Pt, W and four nitrides, with no silicide or aluminide among them. They were listed beforehand, but the model was then changed after runs on closely related cycles, and a few weren't calculated. In rev-vdW-DF2 it grew the metal in 13 of 15 that did (7 if every adsorbate crowds every other, and 4 in RPBE), though two of those were only a Cu precursor's own decomposition. The count stayed at 13 until more of nitrogen's steps were added, which made it 14, but that came after these results had been seen, so the gain is no test. It grew the metal in just 2 of 12 more that had been set aside as poorer tests. It grew a conducting nitride in 2 of 10 that did, and only from 450 °C. Of 28 that gave an oxide, another nitride or nothing, it wrongly grew the conductor in 11 (4 with that crowding), and nothing in 14. With O₂ or O₃ as the only co-reactant, all 12 processes of Co, Cu, Ni and W really gave oxides, but it gave the metal in 7. It was off by a mean 122 K (23% of the absolute temperature; +89 K with its sign) in 11 lowest reported temperatures of growth, most of all on the nitrides, against 79 K for guessing their median. In 11 temperatures of decomposition, many only bounds and none on Cu or Ni, it was off by 264 K (51%; +264 K), or 135 K (26%; +84 K) with graphite, against 66 K. Those figures count as 650 °C the 2 that didn't grow below that, and the 7 that didn't decompose (1 with graphite)."], "members": [{"member": "Rh(100)", "note": "With shared crowding, 225 K. The precursor's own deposition leaves 125 K of rev-vdW-DF2's window if its carbon can also become graphite with no barrier. At 275 °C rev-vdW-DF2 favours solid C after Rh(C2H4)2Cp, by 0.68 eV an atom; and RhO2 after O2, by 0.46 eV an atom. The model keeps such atoms on top, for another dose to remove, so a real film may be less pure, or that solid. As the precursor lands, a ligand already lets go of much of its hold on the metal, so its binding includes that, and its first barriers aren't those of the whole molecule. Whether a search finds such a form is partly chance, and can make similar precursors' binding differ by over 2 eV. The precursor's carbon has no sink in the model's main runs, so any that stays shuts the face, and limits the growth by assumption. A lack of deposition by the precursor alone, or a window's upper end, is therefore no sign that it's stable. In the other limit, if its carbon can also become graphite with no barrier, which may be too easy, the precursor alone first goes on depositing at 225 °C in rev-vdW-DF2. Only bare C atoms and chains become graphite, so any other fragments can jam the face, and delay that by over 100 K. RhO2 leaves as fast as its vapour pressure in the model allows at 350 to 425 °C in RPBE. That rate is an upper bound, and the pressure can be several powers of ten off, so any etching, onset or end of growth there is unsure. Up to 400 °C the film is etched as RhO2 in only some functionals (400 °C in RPBE), so that may be their error. At 400 °C that gas's vapour pressure is about 1e-16 Pa in rev-vdW-DF2, 1e-21 Pa in r²SCAN+rVV10, 1e-17 Pa in optB88-vdW and 1e-4 Pa in RPBE. Near or below the simulated amounts of O*, DFT's layers rebuild the face or react, so their saturation is unsure, and a real face may go on reacting.", "rev-vdW-DF2": 300.0, "r²SCAN+rVV10": 375.0, "optB88-vdW": 300.0, "RPBE": 275.0}, {"member": "Rh(111)", "note": "With shared crowding, 150 K. The precursor's own deposition leaves 275 K of rev-vdW-DF2's window if its carbon can also become graphite with no barrier. At 250 °C rev-vdW-DF2 favours solid C after Rh(C2H4)2Cp, by 0.81 eV an atom; and RhO2 after O2, by 0.38 eV an atom. The model keeps such atoms on top, for another dose to remove, so a real film may be less pure, or that solid. The precursor's carbon has no sink in the model's main runs, so any that stays shuts the face, and limits the growth by assumption. A lack of deposition by the precursor alone, or a window's upper end, is therefore no sign that it's stable. In the other limit, if its carbon can also become graphite with no barrier, which may be too easy, the precursor alone first goes on depositing at 350 °C in rev-vdW-DF2. Only bare C atoms and chains become graphite, so any other fragments can jam the face, and delay that by over 100 K. RhO2 leaves as fast as its vapour pressure in the model allows at 350 to 400 °C in RPBE. That rate is an upper bound, and the pressure can be several powers of ten off, so any etching, onset or end of growth there is unsure. Up to 400 °C the film is etched as RhO2 in only some functionals (375 to 400 °C in RPBE), so that may be their error. At 375 °C that gas's vapour pressure is about 1e-17 Pa in rev-vdW-DF2, 1e-23 Pa in r²SCAN+rVV10, 1e-18 Pa in optB88-vdW and 1e-5 Pa in RPBE.", "rev-vdW-DF2": 325.0, "r²SCAN+rVV10": 300.0, "optB88-vdW": 325.0, "RPBE": 0.0}, {"member": "Rh(211)", "note": "With shared crowding, 225 K. The precursor's own deposition leaves 200 K of rev-vdW-DF2's window if its carbon can also become graphite with no barrier. At 275 °C rev-vdW-DF2 favours solid C after Rh(C2H4)2Cp, by 1.01 eV an atom; and RhO2 after O2, by 0.46 eV an atom. The model keeps such atoms on top, for another dose to remove, so a real film may be less pure, or that solid. In the model all sites are alike, and each fragment and top has the best place that was found, so on this face every site can act as the step's edge, and the terraces have no paths of their own. As the precursor lands, a ligand already lets go of much of its hold on the metal, so its binding includes that, and its first barriers aren't those of the whole molecule. Whether a search finds such a form is partly chance, and can make similar precursors' binding differ by over 2 eV. The precursor's carbon has no sink in the model's main runs, so any that stays shuts the face, and limits the growth by assumption. A lack of deposition by the precursor alone, or a window's upper end, is therefore no sign that it's stable. In the other limit, if its carbon can also become graphite with no barrier, which may be too easy, the precursor alone first goes on depositing at 325 °C in rev-vdW-DF2. Only bare C atoms and chains become graphite, so any other fragments can jam the face, and delay that by over 100 K. RhO2 leaves as fast as its vapour pressure in the model allows at 350 to 425 °C in RPBE. That rate is an upper bound, and the pressure can be several powers of ten off, so any etching, onset or end of growth there is unsure. At 50 and 225 °C in RPBE the cycles don't settle, but swing, and their mean is given. Such swings need the model's uniform layer, and may not be real. Up to 400 °C the film is etched as RhO2 in only some functionals (400 °C in RPBE), so that may be their error. At 400 °C that gas's vapour pressure is about 1e-16 Pa in rev-vdW-DF2, 1e-21 Pa in r²SCAN+rVV10, 1e-17 Pa in optB88-vdW and 1e-4 Pa in RPBE. Near or below the simulated amounts of O*, DFT's layers rebuild the face or react, so their saturation is unsure, and a real face may go on reacting.", "rev-vdW-DF2": 300.0, "r²SCAN+rVV10": 275.0, "optB88-vdW": 250.0, "RPBE": 250.0}], "agreement": {"margin": 25.0, "all methods but RPBE": {"on_each_member's_sign": {"agree": 3, "disagree": 0}, "on_each_pair's_order": {"agree": 0, "disagree": 0, "too_close_to_tell": 3}}, "all methods": {"on_each_member's_sign": {"agree": 2, "disagree": 0, "too_close_to_tell": 1}, "on_each_pair's_order": {"agree": 0, "disagree": 1, "too_close_to_tell": 2}}, "r²SCAN+rVV10 against rev-vdW-DF2": {"on_each_member's_sign": {"agree": 3, "disagree": 0}, "on_each_pair's_order": {"agree": 0, "disagree": 0, "too_close_to_tell": 3}, "mean_difference": 8.33, "mean_absolute_difference_as_percent_of_the_mean_size": 13.5, "mean_absolute_difference_in_changes_between_members_as_percent_of_their_mean_size": null}, "optB88-vdW against rev-vdW-DF2": {"on_each_member's_sign": {"agree": 3, "disagree": 0}, "on_each_pair's_order": {"agree": 0, "disagree": 0, "too_close_to_tell": 3}, "mean_difference": -16.7, "mean_absolute_difference_as_percent_of_the_mean_size": 5.4, "mean_absolute_difference_in_changes_between_members_as_percent_of_their_mean_size": null}, "RPBE against rev-vdW-DF2": {"on_each_member's_sign": {"agree": 2, "disagree": 0, "too_close_to_tell": 1}, "on_each_pair's_order": {"agree": 0, "disagree": 0, "too_close_to_tell": 3}, "mean_difference": -133.0, "mean_absolute_difference_as_percent_of_the_mean_size": 43.2, "mean_absolute_difference_in_changes_between_members_as_percent_of_their_mean_size": null}}}]}